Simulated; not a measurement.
{"material": "Fm-3m Cu(100) on P4₂/mnm NiF₂(100)", "family": "metals on semiconductors and insulators", "design": {"substrate": "NiF2", "film": "Cu", "fit": 1}, "method": "One abrupt interface between two stoichiometric slabs in vacuum, at 0 K, with the film strained to the substrate. Indices are on the axes of each space group's standard setting. Each crystal was relaxed beforehand in r²SCAN+rVV10 in VASP. The learned potential PET-MAD ranked its faces and endings, and with D3 chose the arrangement, and but for magnetic metals and some other magnets set the film's thinning and inner displacements and each slab's far face, which DFT holds as they are. r²SCAN+rVV10 in our DFT code (PAW, 480 eV, dipole correction) relaxed up to 6 Å on each side of the interface, and the same atoms of each slab alone, for up to three pairs of endings. The values are those of the pair with the highest work of separation less the cost of its two cuts, which is the potential's less what the bare slabs gain in DFT. Band edges are those of the unstrained bulk crystals in HSE06, plus any spin–orbit shift from r²SCAN in VASP, lined up by the atoms' potentials in each slab's middle, and followed to the interface along any field there.", "check_against_measurements": {"summary": "The barriers were compared with published measurements on 249 pairs, whatever face was measured and with a pair's two barriers related by its measured gap, and were 0.45 eV off for electrons and 0.53 for holes (root mean square), with the largest misses on wide gaps. Their differences between two substrates under one metal beat predicting none, though for electrons only narrowly without the gaps of over 5 eV, but those between two metals on one substrate didn't: they were 0.44 eV off against 0.38, though 70% of those measured at 0.2 eV or more had the right sign. The works were compared with those of 62 pairs, mostly from liquid drops on ceramics or glass and then raised by 28% (the median by which the solid metals' calculated surface energies exceed their liquids' measured surface tensions), and were 0.76 J/m² too high on average, most of all on nitrides, SiC and diamond, and their differences were worse than predicting none (1.04 against 0.54 J/m²). The dipole is unchecked. Where two metals' barriers were calculated to differ by 0.65 eV or more, the measured difference was typically a third of that, so a ranking of metals is the calculation's, and may not hold in real contacts. The 25 electron barriers that were calculated at 0.6 eV or less, with 1.5 eV or more for holes, were 0.5 eV too low on average. About a fifth of the library was added after this comparison: most of its magnets, ordered alloys and semimetals, every crystal of over 24 atoms, and those with Pr, Nd or a noble gas. Eleven electron barriers with those metals, seven of them Cr's, were then 0.77 eV off, or 0.43 without Cr on BN, which was 2.2 eV too low. Three more were stopped unfinished.", "properties": {"electron barrier": {"bar": "missed, with an error in a change of substrate of 0.63 eV, against a bar of 0.40 and 1.31 for predicting no change", "least_change_taken_as_resolved": "0.65 eV"}, "hole barrier": {"bar": "missed, with an error in a change of substrate of 0.80 eV, against a bar of 0.40 and 1.71 for predicting no change", "least_change_taken_as_resolved": "0.8 eV"}}, "failed": {"a barrier's change between two metals on one substrate": "an error of 0.44 eV, against a bar of 0.40 and 0.38 for predicting no change", "work of separation": "an error in a change of 1.04 J/m², against a bar of 0.45 and 0.54 for predicting no change"}}, "warnings": ["HSE06 can miss a magnet's gap by over 1 eV. It makes those of iron(III)'s and chromium(III)'s oxides too wide, and those of manganese(II)'s compounds too narrow.", "Nothing tests how far the two crystals would react in time, or whether this interface could be grown. Other faces, endings or oxygen contents can give very different values."], "caution": "Some of these results are doubtful; see the notes after them.", "substrate": {"formula": "NiF2", "space_group": "P4_2/mnm", "lattice_lengths_A": [4.618, 4.618, 3.058], "face": "(100)", "cells_in_the_ending": 1, "outer_planes_before_relaxing": "F, Ni at 0.9 Å, F at 1.8 Å, F at 2.3 Å", "on_the_relaxed_bare_face": "each element's outermost atom lies at a depth of 0.0 Å for F and 1.0 Å for Ni", "space_group_note": "The group is that without the spins. The cell was relaxed in a magnetic order of lower symmetry.", "hse06_gap_eV": 5.99, "r2scan_rvv10_gap_without_spin_orbit_coupling_eV": 3.04, "spin_orbit_coupling_included": false, "bare_ionisation_energy_eV": 9.46, "bare_electron_affinity_eV": 3.47}, "film": {"formula": "Cu", "space_group": "Fm-3m", "lattice_lengths_A": [3.569, 3.569, 3.569], "face": "(100)", "cells_in_the_ending": 1, "outer_planes_before_relaxing": "Cu, Cu at 1.8 Å", "note": "The lattice lengths are the unstrained crystal's, and the bare levels the strained film's.", "bare_work_function_eV": 4.61}, "fit": "9 cells of Cu(100) on 4 of NiF₂(100), with [01-2] along [01-2], in 56.5 Å² and 159 atoms; the film is strained by +2.9% and −4.3% in the plane and +1.3% along its normal", "values": {"electron_barrier_eV": 2.43, "hole_barrier_eV": 3.56, "work_of_separation_J_per_m2": 0.82, "shortest_distance_across_A": 2.06, "interface_dipole_eV": -1.28}, "standard_errors": {}, "definitions": {"electron_barrier_eV": "The substrate's conduction edge less the Fermi level.", "hole_barrier_eV": "The Fermi level less the substrate's valence edge.", "work_of_separation_J_per_m2": "The energy to part the interface into two relaxed slabs, with the film still strained.", "shortest_distance_across_A": "The shortest distance between an atom of the substrate and one of the film.", "interface_dipole_eV": "How far joining raises the film's levels against the substrate's, from where a common vacuum level puts them."}, "search": ["the learned potential PET-MAD, with D3's dispersion, relaxed 32 placings, and has a work of separation of 0.62 J/m² for this one", "NiF₂ ends, before relaxing and in one cell of its face, in F, Ni at 0.9 Å, F at 1.8 Å, F at 2.3 Å", "the potential has no spin, and was given Mg in place of Ni"], "other_endings": [], "bonding": "shortest distance across 2.06 Å (Cu–F, the film's atom first); contacts within 1.17 times their covalent radii and 0.7 Å of both atoms' shortest: Cu–F 5.3 per nm² at 2.06–2.12 Å, Cu–Ni 5.3 per nm² at 2.87–2.97 Å", "magnetism": ["bulk NiF₂ is antiferromagnetic, with 1.7 µB on Ni, which came lowest from 7 collinear starts in VASP's r²SCAN before it was relaxed, by 14 meV for each magnetic atom; longer and non-collinear orders weren't tried, and the real crystal's may differ", "in our DFT code's spheres, which differ from VASP's, its magnetic atoms nearest the interface have 1.6 µB on Ni, against 1.7 µB on Ni at the bare face; inside the slab they have 1.7 µB on Ni", "NiF₂'s cells are counted as magnetic ones, and its slab's moments needn't cancel", "with spins started as in the bulk, the joined cell has −0.9 µB, and its parts 0.0"], "moments_of_the_structures_atoms_bohr_magnetons": [-0.09, -1.67, -0.02, 0.02, 1.69, 0.04, -0.04, -1.7, -0.04, 0.04, 1.7, 0.04, -0.04, -1.7, -0.03, 0.03, 1.7, 0.03, -0.04, -1.7, -0.04, 0.03, 1.6, 0.06, -0.09, -1.67, -0.02, 0.02, 1.69, 0.04, -0.04, -1.7, -0.04, 0.04, 1.7, 0.04, -0.04, -1.7, -0.03, 0.03, 1.7, 0.03, -0.04, -1.7, -0.04, 0.03, 1.59, 0.06, -0.09, -1.67, -0.02, 0.02, 1.69, 0.04, -0.04, -1.7, -0.04, 0.04, 1.7, 0.04, -0.04, -1.7, -0.03, 0.03, 1.7, 0.03, -0.04, -1.7, -0.03, 0.03, 1.59, 0.06, -0.09, -1.67, -0.02, 0.02, 1.69, 0.04, -0.04, -1.7, -0.04, 0.04, 1.7, 0.04, -0.04, -1.7, -0.03, 0.03, 1.7, 0.03, -0.04, -1.7, -0.03, 0.03, 1.58, 0.06, 0.0, 0.0, 0.0, 0.0, 0.0, 0.01, 0.01, -0.0, -0.0, -0.0, -0.0, 0.0, -0.01, 0.0, 0.0, 0.0, 0.0, 0.0, 0.0, 0.0, 0.01, -0.0, 0.0, -0.0, -0.0, 0.0, -0.0, 0.01, 0.0, 0.0, 0.0, 0.0, 0.0, 0.0, 0.0, -0.0, -0.0, -0.0, -0.0, 0.0, -0.01, 0.01, 0.0, -0.0, -0.0, -0.0, -0.0, -0.0, 0.0, 0.0, 0.0, 0.0, 0.0, 0.0, 0.0, 0.01, 0.0, -0.0, 0.0, 0.0, -0.0, 0.0, -0.0], "structure": {"cell_A": [[6.116, 4.618, 0.0], [-6.116, 4.618, 0.0], [0.0, 0.0, 44.8]], "symbols": "F Ni F F Ni F F Ni F F Ni F F Ni F F Ni F F Ni F F Ni F F Ni F F Ni F F Ni F F Ni F F Ni F F Ni F F Ni F F Ni F F Ni F F Ni F F Ni F F Ni F F Ni F F Ni F F Ni F F Ni F F Ni F F Ni F F Ni F F Ni F F Ni F F Ni F F Ni F F Ni F Cu Cu Cu Cu Cu Cu Cu Cu Cu Cu Cu Cu Cu Cu Cu Cu Cu Cu Cu Cu Cu Cu Cu Cu Cu Cu Cu Cu Cu Cu Cu Cu Cu Cu Cu Cu Cu Cu Cu Cu Cu Cu Cu Cu Cu Cu Cu Cu Cu Cu Cu Cu Cu Cu Cu Cu Cu Cu Cu Cu Cu Cu Cu", "substrate_atoms": 96, "positions_from_the_learned_potential_A": [[-3.06, 6.28, 7.07], [-1.53, 6.87, 8.04], [3.06, 3.32, 8.9], [-1.53, 5.56, 9.49], [3.06, 4.62, 10.37], [4.59, 3.7, 11.25], [-3.06, 6.01, 11.76], [-1.53, 6.93, 12.65], [3.06, 3.22, 13.56], [-1.53, 5.53, 14.05], [3.06, 4.62, 14.96], [4.59, 3.71, 15.87], [-3.06, 6.02, 16.36], [-1.53, 6.93, 17.27], [3.06, 3.22, 18.18], [-1.53, 5.53, 18.67], [3.06, 4.62, 19.58], [4.59, 3.7, 20.47], [-3.05, 5.97, 21.04], [-1.53, 6.94, 21.86], [3.06, 3.29, 22.71], [-1.52, 5.67, 23.41], [-3.05, 4.6, 24.14], [4.6, 3.75, 24.98], [-0.0, 1.66, 7.07], [1.53, 2.25, 8.04], [-0.0, 3.32, 8.9], [-4.59, 5.56, 9.49], [-0.0, 4.62, 10.37], [1.53, 3.7, 11.25], [0.0, 1.39, 11.76], [1.53, 2.31, 12.65], [0.0, 3.22, 13.56], [-4.59, 5.53, 14.05], [-0.0, 4.62, 14.96], [1.53, 3.71, 15.87], [-0.0, 1.4, 16.36], [1.53, 2.31, 17.27], [0.0, 3.22, 18.18], [-4.59, 5.53, 18.67], [0.0, 4.62, 19.58], [1.53, 3.7, 20.47], [-0.0, 1.35, 21.04], [1.53, 2.32, 21.86], [-0.0, 3.29, 22.7], [-4.58, 5.67, 23.4], [0.01, 9.23, 24.13], [1.53, 3.69, 24.95], [-0.0, 6.28, 7.07], [1.53, 6.87, 8.04], [-0.0, 7.94, 8.9], [1.53, 5.56, 9.49], [-0.0, 0.0, 10.37], [-4.59, 3.7, 11.25], [0.0, 6.01, 11.76], [1.53, 6.93, 12.65], [-0.0, 7.84, 13.56], [1.53, 5.53, 14.05], [-0.0, 9.24, 14.96], [-4.59, 3.71, 15.87], [-0.0, 6.02, 16.36], [1.53, 6.93, 17.27], [-0.0, 7.84, 18.18], [1.53, 5.53, 18.67], [0.0, 0.0, 19.58], [-4.59, 3.69, 20.47], [0.0, 5.97, 21.04], [1.53, 6.94, 21.86], [0.0, 7.9, 22.72], [1.52, 5.67, 23.42], [-0.0, 4.57, 24.15], [-4.59, 3.77, 25.02], [3.06, 6.28, 7.07], [-1.53, 2.25, 8.04], [-3.06, 3.32, 8.9], [4.59, 5.56, 9.49], [-3.06, 4.62, 10.37], [-1.53, 3.7, 11.25], [3.06, 6.01, 11.76], [-1.53, 2.31, 12.65], [-3.06, 3.22, 13.56], [4.59, 5.53, 14.05], [-3.06, 4.62, 14.96], [-1.53, 3.71, 15.87], [3.06, 6.02, 16.36], [-1.53, 2.31, 17.27], [-3.06, 3.22, 18.18], [4.59, 5.53, 18.67], [-3.06, 4.62, 19.58], [-1.53, 3.7, 20.47], [3.06, 5.97, 21.04], [-1.53, 2.32, 21.86], [-3.06, 3.29, 22.71], [4.59, 5.67, 23.4], [3.06, 4.59, 24.13], [-1.55, 3.68, 24.96], [1.44, 3.74, 37.73], [-0.26, 3.48, 35.99], [1.44, 3.74, 34.19], [-0.26, 3.49, 32.41], [1.44, 3.74, 30.63], [-0.25, 3.48, 28.84], [1.44, 3.75, 27.06], [0.08, 1.69, 37.73], [-1.62, 1.43, 35.99], [0.08, 1.69, 34.19], [-1.62, 1.43, 32.41], [0.08, 1.69, 30.63], [-1.62, 1.44, 28.84], [0.08, 1.67, 27.11], [4.84, 4.25, 37.73], [3.14, 4.0, 35.99], [4.84, 4.26, 34.19], [3.14, 4.0, 32.41], [4.83, 4.26, 30.64], [3.14, 3.99, 28.84], [4.81, 4.26, 27.06], [-0.6, 5.28, 37.73], [-2.3, 5.02, 35.99], [-0.6, 5.28, 34.19], [-2.3, 5.03, 32.41], [-0.6, 5.28, 30.63], [-2.31, 5.01, 28.84], [-0.59, 5.31, 27.13], [-1.96, 3.23, 37.73], [-3.66, 2.97, 35.99], [-1.96, 3.23, 34.19], [-3.65, 2.97, 32.41], [-1.95, 3.23, 30.63], [-3.64, 2.98, 28.83], [-1.93, 3.22, 27.04], [2.8, 5.79, 37.73], [1.1, 5.54, 35.99], [2.8, 5.8, 34.19], [1.1, 5.54, 32.41], [2.8, 5.8, 30.64], [1.11, 5.53, 28.85], [2.81, 5.8, 27.12], [-2.64, 6.82, 37.73], [1.78, 1.94, 35.99], [-2.64, 6.82, 34.19], [1.78, 1.95, 32.41], [-2.63, 6.82, 30.63], [1.78, 1.95, 28.84], [-2.63, 6.76, 27.09], [-4.0, 4.76, 37.73], [-5.69, 4.51, 35.99], [-4.0, 4.77, 34.19], [-5.69, 4.51, 32.41], [-4.0, 4.77, 30.63], [-5.71, 4.5, 28.84], [-4.02, 4.78, 27.1], [0.76, 7.33, 37.73], [-0.94, 7.07, 35.99], [0.76, 7.33, 34.19], [-0.94, 7.08, 32.41], [0.77, 7.33, 30.63], [-0.94, 7.09, 28.84], [0.78, 7.29, 27.07]], "relaxed_positions_A": [[-3.06, 6.28, 7.07], [-1.53, 6.87, 8.04], [3.06, 3.32, 8.9], [-1.53, 5.56, 9.49], [3.06, 4.62, 10.37], [4.59, 3.7, 11.25], [-3.06, 6.01, 11.76], [-1.53, 6.93, 12.65], [3.06, 3.22, 13.56], [-1.53, 5.53, 14.05], [3.06, 4.62, 14.96], [4.59, 3.71, 15.87], [-3.06, 6.02, 16.36], [-1.53, 6.93, 17.27], [3.06, 3.22, 18.18], [-1.53, 5.53, 18.67], [3.06, 4.62, 19.58], [4.59, 3.67, 20.46], [-3.06, 5.98, 21.06], [-1.53, 6.95, 21.93], [3.06, 3.34, 22.73], [-1.54, 5.67, 23.49], [-3.07, 4.64, 24.27], [4.57, 3.62, 25.0], [-0.0, 1.66, 7.07], [1.53, 2.25, 8.04], [-0.0, 3.32, 8.9], [-4.59, 5.56, 9.49], [-0.0, 4.62, 10.37], [1.53, 3.7, 11.25], [0.0, 1.39, 11.76], [1.53, 2.31, 12.65], [0.0, 3.22, 13.56], [-4.59, 5.53, 14.05], [0.0, 4.62, 14.96], [1.53, 3.71, 15.87], [0.0, 1.4, 16.36], [1.53, 2.31, 17.27], [0.0, 3.22, 18.18], [-4.59, 5.53, 18.67], [0.0, 4.62, 19.58], [1.53, 3.67, 20.45], [-0.0, 1.36, 21.06], [1.53, 2.34, 21.92], [-0.01, 3.34, 22.73], [-4.59, 5.67, 23.48], [-0.02, 9.27, 24.27], [1.51, 3.58, 24.95], [-0.0, 6.28, 7.07], [1.53, 6.87, 8.04], [-0.0, 7.94, 8.9], [1.53, 5.56, 9.49], [-0.0, 0.0, 10.37], [-4.59, 3.7, 11.25], [0.0, 6.01, 11.76], [1.53, 6.93, 12.65], [0.0, 7.84, 13.56], [1.53, 5.53, 14.05], [0.0, 9.24, 14.96], [-4.59, 3.71, 15.87], [0.0, 6.02, 16.36], [1.53, 6.93, 17.27], [0.0, 7.84, 18.18], [1.53, 5.53, 18.67], [0.0, 0.0, 19.58], [-4.59, 3.67, 20.46], [-0.0, 5.98, 21.06], [1.52, 6.95, 21.93], [-0.0, 7.96, 22.74], [1.51, 5.68, 23.49], [-0.02, 4.63, 24.27], [-4.62, 3.64, 25.04], [3.06, 6.28, 7.07], [-1.53, 2.25, 8.04], [-3.06, 3.32, 8.9], [4.59, 5.56, 9.49], [-3.06, 4.62, 10.37], [-1.53, 3.7, 11.25], [3.06, 6.01, 11.76], [-1.53, 2.31, 12.65], [-3.06, 3.22, 13.56], [4.59, 5.53, 14.05], [-3.06, 4.62, 14.96], [-1.53, 3.71, 15.87], [3.06, 6.02, 16.36], [-1.53, 2.31, 17.27], [-3.06, 3.22, 18.18], [4.59, 5.53, 18.67], [-3.06, 4.62, 19.58], [-1.53, 3.67, 20.46], [3.05, 5.98, 21.06], [-1.54, 2.34, 21.92], [-3.07, 3.34, 22.74], [4.57, 5.68, 23.48], [3.04, 4.64, 24.27], [-1.56, 3.58, 24.97], [1.45, 3.73, 37.71], [-0.25, 3.47, 35.96], [1.45, 3.73, 34.17], [-0.25, 3.48, 32.39], [1.45, 3.73, 30.58], [-0.24, 3.47, 28.77], [1.44, 3.74, 27.01], [0.09, 1.68, 37.71], [-1.61, 1.42, 35.96], [0.09, 1.68, 34.17], [-1.61, 1.42, 32.39], [0.09, 1.68, 30.59], [-1.61, 1.42, 28.76], [0.1, 1.65, 27.0], [4.85, 4.24, 37.71], [3.15, 3.99, 35.96], [4.85, 4.25, 34.17], [3.15, 3.99, 32.39], [4.84, 4.25, 30.58], [3.15, 3.98, 28.77], [4.83, 4.27, 26.99], [-0.59, 5.27, 37.71], [-2.29, 5.01, 35.96], [-0.59, 5.27, 34.17], [-2.29, 5.02, 32.39], [-0.59, 5.28, 30.58], [-2.29, 5.01, 28.76], [-0.58, 5.29, 27.01], [-1.95, 3.22, 37.71], [-3.65, 2.96, 35.96], [-1.95, 3.22, 34.17], [-3.65, 2.96, 32.39], [-1.94, 3.22, 30.58], [-3.64, 2.96, 28.76], [-1.93, 3.2, 26.99], [2.81, 5.78, 37.71], [1.11, 5.53, 35.96], [2.81, 5.79, 34.17], [1.11, 5.53, 32.39], [2.81, 5.79, 30.59], [1.11, 5.53, 28.76], [2.82, 5.78, 27.0], [-2.63, 6.81, 37.71], [1.79, 1.93, 35.96], [-2.63, 6.81, 34.17], [1.79, 1.94, 32.39], [-2.62, 6.81, 30.58], [1.79, 1.94, 28.76], [-2.61, 6.77, 27.0], [-3.99, 4.76, 37.71], [-5.69, 4.5, 35.96], [-3.99, 4.76, 34.17], [-5.68, 4.5, 32.39], [-3.99, 4.76, 30.58], [-5.69, 4.49, 28.76], [-3.99, 4.79, 27.0], [0.77, 7.32, 37.71], [-0.93, 7.06, 35.96], [0.77, 7.33, 34.17], [-0.93, 7.07, 32.39], [0.78, 7.32, 30.58], [-0.92, 7.07, 28.76], [0.8, 7.28, 26.98]], "largest_force_eV_per_A": 0.061}, "notes_on_the_results": {"known_limit": "Against measurements of liquid metals on crystals with a gap, this method's works of separation did worse than predicting no change. They are those of ideal, clean faces, and can be many times the measured ones, above all on diamond, SiC and nitrides. "}, "run_times": ["structure search with the learned potential PET-MAD and D3 (159 atoms): 470 s on 16 vCPUs (AMD EPYC).", "r²SCAN+rVV10 potentials and edges of a bulk crystal in our DFT code (6 atoms): 6 s on 16 vCPUs (AMD EPYC).", "HSE06 band edges of a bulk crystal in our DFT code (6 atoms): 16 s on 16 vCPUs (Intel Xeon).", "r²SCAN+rVV10 relaxation of a slab in our DFT code, 3 runs (63 to 159 atoms): 55 to 1,418 s each on 16 vCPUs (AMD EPYC).", "r²SCAN+rVV10 single point of a slab in our DFT code (159 atoms): 593 s on 60 vCPUs (AMD EPYC).", "r²SCAN+rVV10 single point of a slab in our DFT code, 2 runs (63 to 96 atoms): 53 to 182 s each on 16 vCPUs (AMD EPYC)."]}